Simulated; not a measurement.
{"formula": "W6Mn7", "space_group": "R-3m", "property": "plasma frequency and Fermi velocity", "method": {"name": "r²SCAN", "program": "The DFT code and BoltzTraP2 26.3.1", "known_error": "In our tests on 28 metals, its plasma frequencies missed the measured ones by 13% in the median and were mostly too high, most of all in the magnets Fe and FeSn, at 1.7 and 2.6 times the measured."}, "notes": ["BoltzTraP2 interpolated the bands from 3320 irreducible k-points. The sums over the Fermi surface are at 300 K, without spin–orbit coupling, averaged over magnetic domains. The plasma frequency is Drude's, unscreened. All electrons are taken to have one mean free path λ, which isn't calculated. Correlations that make electrons heavier are left out.", "These are the figures of the magnetic order that is given, and can change much with that order.", "The remaining notes are on the crystal's structure and ground state.", "r²SCAN can give a metal moments that are too large, or that the real one lacks, and can choose the wrong order."], "caution": "The crystal's structure or ground state is in some doubt; see the notes after the results.", "values": {"plasma_frequency_eV": 1.68, "rms_fermi_velocity_1e5_m_per_s": 1.45, "resistivity_times_mean_free_path_1e-16_ohm_m2": 27.5, "lowest_plasma_frequency_eV": 1.63, "highest_plasma_frequency_eV": 1.78, "resistivity_times_mean_free_path_along_best_axis_1e-16_ohm_m2": 24.9, "resistivity_times_mean_free_path_along_worst_axis_1e-16_ohm_m2": 29.0}, "structure": {"cell": {"a": 4.844, "c": 26.337}, "sites": [["W", "6c", 0, 0, 0.1635], ["W", "6c", 0, 0, 0.3518], ["W", "6c", 0, 0, 0.452], ["Mn", "3a", 0, 0, 0], ["Mn", "18h", 0.1616, 0.8384, 0.7426]], "relaxed_in": "r²SCAN", "starting_structure": "a guess, made by putting other elements into another crystal's structure, and relaxing or resizing it with learned potentials"}, "ground_state": {"method": "r²SCAN", "program": "dft", "energy_above_hull_meV_per_atom": 101, "magnetic_order": "antiferromagnetic"}, "notes_on_the_results": {"notes": ["The plasma frequency is 1.63 eV in the ab plane and 1.78 along c, with a root mean square of 1.68. On their own k-mesh, these sums have 0.70 states per eV and atom at the Fermi level.", "The resistivity times λ is 29.0 × 10⁻¹⁶ Ω m² in the ab plane and 24.9 along c, with a harmonic mean of 27.5.", "The remaining notes are on the crystal's structure and ground state.", "In its magnetic order, a distortion strains the crystal by up to 0.5% and shifts atoms by up to 0.05 Å, which is averaged out in the structure that is given."]}, "run_times": {"this_property": ["r²SCAN single point with band energies, 29 runs (26 atoms, 240 k-points, spin-polarised): from 49 s (bands at 64 k-points) to 5.3 min (bands at 277 k-points) on 16 vCPUs, summing to 68 min.", "BoltzTraP2, band interpolation and Boltzmann transport, 4 runs (26 atoms, 26 bands): from 5 s (64 irreducible k-points) to 14 s (1,178 irreducible k-points) on 4 vCPUs (AMD EPYC), summing to 31 s.", "BoltzTraP2, band interpolation and Boltzmann transport (26 atoms, 26 bands, 3,320 irreducible k-points): 32 s on 32 vCPUs (Intel Xeon).", "Together these used 18 vCPU-hours."]}}